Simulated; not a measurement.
{"formula": "Ti6RhP2", "space_group": "P-62m", "property": "plasma frequency and Fermi velocity", "method": {"name": "r²SCAN", "program": "The DFT code and BoltzTraP2 26.3.1", "known_error": "In our tests on 28 metals, its plasma frequencies missed the measured ones by 13% in the median and were mostly too high, most of all in the magnets Fe and FeSn, at 1.7 and 2.6 times the measured."}, "notes": ["BoltzTraP2 interpolated the bands from 154 irreducible k-points. The sums over the Fermi surface are at 300 K, without spin–orbit coupling. The plasma frequency is Drude's, unscreened. All electrons are taken to have one mean free path λ, which isn't calculated. Correlations that make electrons heavier are left out."], "values": {"plasma_frequency_eV": 3.17, "rms_fermi_velocity_1e5_m_per_s": 2.53, "resistivity_times_mean_free_path_1e-16_ohm_m2": 13.1, "lowest_plasma_frequency_eV": 2.34, "highest_plasma_frequency_eV": 4.38, "resistivity_times_mean_free_path_along_best_axis_1e-16_ohm_m2": 7.15, "resistivity_times_mean_free_path_along_worst_axis_1e-16_ohm_m2": 22.3}, "structure": {"cell": {"a": 6.904, "c": 3.324}, "sites": [["Ti", "3f", 0.4177, 0, 0], ["Ti", "3g", 0.7343, 0, 0.5], ["Rh", "1a", 0, 0, 0], ["P", "2d", "1/3", "2/3", 0.5]], "relaxed_in": "r²SCAN", "starting_structure": "a guess, made by putting other elements into a structure that a learned potential had relaxed, and scaling its cell"}, "ground_state": {"method": "r²SCAN", "program": "dft", "energy_above_hull_meV_per_atom": 102, "magnetic_order": "none"}, "notes_on_the_results": {"notes": ["The plasma frequency is 2.34 eV in the ab plane and 4.38 along c, with a root mean square of 3.17. On their own k-mesh, these sums have 0.92 states per eV and atom at the Fermi level.", "The resistivity times λ is 22.3 × 10⁻¹⁶ Ω m² in the ab plane and 7.15 along c, with a harmonic mean of 13.1."]}, "run_times": {"this_property": ["r²SCAN single point with band energies (9 atoms, 432 k-points, bands at 64 k-points): 18 s on 4 vCPUs (AMD EPYC).", "r²SCAN single point with band energies, 2 runs (9 atoms, 432 k-points): 9 s (bands at 154 k-points) and 19 s (bands at 320 k-points) on 16 vCPUs (AMD EPYC).", "BoltzTraP2, band interpolation and Boltzmann transport, 2 runs (9 atoms, 9 bands): 4 s (64 irreducible k-points) and 4 s (154 irreducible k-points) on 4 vCPUs (AMD EPYC).", "Together these used 9.2 vCPU-minutes."]}}